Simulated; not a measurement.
{"property": "local vibrational modes of a defect", "host": "crystalline InGaZnO₄, with Ga and Zn ordered in rows", "formula": "InGaZnO4", "defect": "Si on a site of Ga paired with a vacancy of O", "symbol": "Si_Ga–v_O", "charge": "+1", "space_group_of_the_host": "P2/m", "series": ["Local modes of Si on a site of Ga paired with another defect, in crystalline InGaZnO₄, with Ga and Zn ordered in rows", "Local modes of Si_Ga–v_O in crystalline InGaZnO₄, with Ga and Zn ordered in rows, by charge", "Local modes of Si_Ga–v_O(+1) across hosts"], "method": "Every value is calculated by DFT, and not measured, in the plane-wave PAW program VASP 6.6.1, and is in the meta-GGA r²SCAN unless it's under another method's name. The cell has 84 sites, on the lattice of r²SCAN in our DFT code, with one mean-value k-point, a cutoff of 500 eV and the PAW files Ga_d_GW, In_d, O_GW_new, Si and Zn_GW. Its charge has a uniform background, and its forces no correction for that. Each run began with a rough one in PBEsol, from neutral atoms, whose mismatch in charge can set off a BRMIX warning there. The form and spin that it starts from were the lowest at this charge in HSE06, in a search of many sites, shapes and spins in our DFT code, on an earlier build, in which this charge is stable for some Fermi levels. That leaves out states whose carrier spreads into the host's bands. Such a search misses a lower form in about 4% of cases. r²SCAN relaxed that start, and moved the light atom (Si#1) by ±0.02 Å along three axes. The other force constants began as the perfect supercell's in r²SCAN, with guessed springs for new bonds. Those that a local mode needs were then calculated, by further moves along it, until at least 95% of it lay along calculated moves. That analysis is by our own code. To compare methods, the screened hybrid HSE06 and the GGAs PBEsol and RPBE were each set to relax the defect in that cell, and to move it there along the highest of those modes, up to three (only the highest of a degenerate set), allowing for a small change in their shape. All keep that one lattice. Each method's own would change its values. There is no dispersion term, spin–orbit coupling, temperature or zero-point expansion of the lattice.", "lab_check": "For modes of heavier atoms, r²SCAN passed a check against 45 measured lines in semiconductors, with none in an oxide. It found no mode for one. Its harmonic values of the rest were 2.0% off on average and 9% at worst, and its changes between defects in one host were 8% off, with the right sign in 269 of the 270 that were over 3%. HSE06 was about 2% off, and PBEsol and RPBE 3 to 4% too low. Over both H and heavier atoms, 45 isotope shifts were 4.6% off. Most of the measured lines were read in abstracts, reviews and tables, and no mode in a gap of the host's bands was among them.", "known_error": "In 95 defects in oxides, nitrides and other crystals with wide gaps, a cell of about twice this size changed local modes by 0.5% on average and 2.6% at most, but for one that relaxed otherwise. A 2×2×2 k-mesh changed those of about 120 defects by 0.2% on average and 3% at most. Harder PAW files at 950 eV changed 115 defects' modes by 0.5% on average and 7% at most. Moving every atom changed three defects' by at most 0.2%. A mode near a band's edge can count as local in one cell and not in another, and one can be missed if it's weakly localised, above all in a gap, or if it lies mostly on a displaced neighbour. Under 1,000 cm⁻¹ HSE06's values, which come from its forces, are now and then rough. ", "definitions": "A local mode here lies outside the perfect crystal's phonon bands (over 1% above their top, or in a gap and 2.5% clear of them), and has at least 30% of its kinetic energy on the light atoms and their neighbours. The defect's other atoms may have modes of their own, which are given apart, and only where they were calculated and lie over 2% above the bands. The point group is that of the atoms within about 3 Å of the defect, to 0.05 Å. Modes that it makes degenerate are given as one, at their mean, since the cell's shape and its k-points can split them, and can lower the point group too. Wavenumbers are harmonic unless they're called anharmonic, and are for each element's commonest isotope. Whether a mode shows in infrared absorption or Raman scattering isn't calculated. A light atom's force constants and own wavenumbers are with every other atom held, along its three principal axes, and aren't lines of a spectrum. Its quartiles are those of the wavenumbers among which its kinetic energy along that axis is shared once all atoms move. Inside the host's bands these are rough, since they rest mostly on the perfect crystal's force constants, and are no sharp lines. A small v is a vacancy.", "structure_in_r²SCAN": {"shape": "One Si lies 0.37 Å from a 5-fold site of Ga, with 4 O at 1.63 to 1.65 Å. A 4-fold site of O is empty, 2.53 Å from the Si. Of the host's other atoms, these have drawn together: Zn–Ga from 3.31 to 2.76 Å and Zn–Zn from 3.30 to 2.76 Å.", "point_group": "C1, but within 0.15 Å of Cs", "atoms_Å": {"Si#1": "0.000 0.000 0.000", "O#2": "1.343 0.778 -0.496", "O#3": "-0.027 -0.007 1.644", "O#4": "0.034 -1.571 -0.515", "O#5": "-1.354 0.799 -0.515"}, "largest_force_left_eV/Å": 0.005}, "electrons_in_r²SCAN": {"net_spin_μB": 0, "least_gap_within_one_spin_at_the_k_point_eV": 2.3, "energies_of_other_net_spins_above_it_unrelaxed_eV": {"2 μB": 2.39}}, "top_of_the_host's_phonon_bands_in_r²SCAN": "697 cm⁻¹, from the force constants of a perfect cell of 168 sites. Those lack the long-range field of the longest longitudinal optical waves, which may lie higher, or in a gap. Without that field a gap among the optical bands can also close, and a mode in it then isn't listed.", "local_modes": [{"r²SCAN_wavenumber_cm⁻¹": 913, "degeneracy": 1, "lies": "31% above the host's phonon bands", "motion": "It mainly stretches O#2–Si#1.", "shares_of_its_kinetic_energy": {"O#2": 0.51, "Si#1": 0.41, "O#3": 0.04}, "moves_for_a_longest_of_1": {"Si#1": "-0.54 -0.31 0.27", "O#2": "0.83 0.49 -0.26", "O#3": "0.03 0.02 -0.28", "O#4": "0.02 0.13 0.03", "O#5": "0.13 -0.05 0.04"}, "changes_of_bonds_with_those_moves": {"Si#1–O#2": 1.67, "Si#1–O#3": -0.56, "Si#1–O#4": -0.33, "Si#1–O#5": -0.36}, "isotopes_in_r²SCAN": [{"change": "³⁰Si in place of ²⁸Si at Si#1", "wavenumber_cm⁻¹": 900, "shift_cm⁻¹": -12.4}, {"change": "¹⁸O in place of ¹⁶O at O#2", "wavenumber_cm⁻¹": 891, "shift_cm⁻¹": -21.8}], "by_method_cm⁻¹": {"r²SCAN": 913, "HSE06": 920, "PBEsol": 882, "RPBE": 904, "r²SCAN on a shifted 2×2×2 k-mesh": 913}, "methods'_range_as_%_of_their_mean": 4.1}, {"r²SCAN_wavenumber_cm⁻¹": 877, "degeneracy": 1, "lies": "26% above the host's phonon bands", "motion": "It mainly stretches O#3–Si#1.", "shares_of_its_kinetic_energy": {"O#3": 0.57, "Si#1": 0.33, "O#2": 0.04, "O#4": 0.02}, "moves_for_a_longest_of_1": {"Si#1": "-0.16 -0.15 -0.54", "O#2": "0.21 0.13 -0.07", "O#3": "-0.02 -0.01 1.00", "O#4": "0.00 0.20 0.06", "O#5": "0.11 -0.05 0.03"}, "changes_of_bonds_with_those_moves": {"Si#1–O#2": 0.3, "Si#1–O#3": 1.53, "Si#1–O#4": -0.51, "Si#1–O#5": -0.35}, "isotopes_in_r²SCAN": [{"change": "³⁰Si in place of ²⁸Si at Si#1", "wavenumber_cm⁻¹": 867, "shift_cm⁻¹": -9.4}, {"change": "¹⁸O in place of ¹⁶O at O#3", "wavenumber_cm⁻¹": 850, "shift_cm⁻¹": -26.3}], "by_method_cm⁻¹": {"r²SCAN": 877, "HSE06": 880, "PBEsol": 849, "RPBE": 872, "r²SCAN on a shifted 2×2×2 k-mesh": 878}, "methods'_range_as_%_of_their_mean": 3.5}, {"r²SCAN_wavenumber_cm⁻¹": 864, "degeneracy": 1, "lies": "24% above the host's phonon bands", "shares_of_its_kinetic_energy": {"Si#1": 0.43, "O#4": 0.27, "O#5": 0.26}, "moves_for_a_longest_of_1": {"Si#1": "0.49 -0.82 0.05", "O#3": "-0.02 0.04 -0.11", "O#4": "-0.07 0.96 0.27", "O#5": "-0.79 0.52 -0.27"}, "changes_of_bonds_with_those_moves": {"Si#1–O#3": -0.15, "Si#1–O#4": -1.77, "Si#1–O#5": 1.79}, "isotopes_in_r²SCAN": [{"change": "³⁰Si in place of ²⁸Si at Si#1", "wavenumber_cm⁻¹": 852, "shift_cm⁻¹": -12.2}], "by_method_cm⁻¹": {"r²SCAN": 864, "HSE06": 867, "PBEsol": 840, "RPBE": 862, "r²SCAN on a shifted 2×2×2 k-mesh": 865}, "methods'_range_as_%_of_their_mean": 3.2}, {"r²SCAN_wavenumber_cm⁻¹": 814, "degeneracy": 1, "lies": "17% above the host's phonon bands", "motion": "It's mostly a motion of other atoms, with under a tenth of its kinetic energy on Si#1.", "shares_of_its_kinetic_energy": {"O#5": 0.37, "O#4": 0.35, "O#2": 0.12, "O#3": 0.09, "Si#1": 0.06}, "moves_for_a_longest_of_1": {"Si#1": "0.20 0.10 0.22", "O#2": "0.46 0.27 -0.18", "O#3": "-0.02 -0.02 0.48", "O#4": "0.04 -0.92 -0.30", "O#5": "-0.81 0.50 -0.31"}, "changes_of_bonds_with_those_moves": {"Si#1–O#2": 0.41, "Si#1–O#3": 0.27, "Si#1–O#4": 1.13, "Si#1–O#5": 1.18}, "isotopes_in_r²SCAN": [{"change": "³⁰Si in place of ²⁸Si at Si#1", "wavenumber_cm⁻¹": 812, "shift_cm⁻¹": -2.0}]}], "light_atoms_in_r²SCAN": [{"atom": "Si#1", "neighbours_Å": {"O#2": 1.629, "O#3": 1.644, "O#4": 1.653, "O#5": 1.654}, "principal_axes": [{"axis": "-0.82 -0.47 0.32", "force_constant_eV/Å²": 44.1, "own_wavenumber_cm⁻¹": 655, "quartiles_cm⁻¹": [290, 520, 910]}, {"axis": "-0.48 0.88 0.04", "force_constant_eV/Å²": 41.3, "own_wavenumber_cm⁻¹": 634, "quartiles_cm⁻¹": [320, 510, 860]}, {"axis": "0.30 0.12 0.95", "force_constant_eV/Å²": 39.0, "own_wavenumber_cm⁻¹": 615, "quartiles_cm⁻¹": [290, 480, 880]}]}], "bonds_by_method_Å": {"mean from Si#1 to O#2, O#3, O#4 and O#5": {"r²SCAN": 1.645, "HSE06": 1.645, "PBEsol": 1.656, "RPBE": 1.65, "r²SCAN on a shifted 2×2×2 k-mesh": 1.645}}, "host_crystal": {"primitive_cell_Å": ["6.6346 0.0248 0.0275", "-1.6479 2.8543 0.0000", "1.6985 0.9806 8.6074"], "supercell_matrices": {"84 sites": [[1, 2, -1], [0, -2, -1], [-1, 2, 0]]}}, "run_times": ["r²SCAN relaxation, force constants and local modes, in VASP, in the small cell (83 atoms): 5,620 s on 16 vCPUs (AMD EPYC).", "HSE06 relaxation and displacements, in VASP, in the small cell (83 atoms): 7,678 s on 32 vCPUs (AMD EPYC).", "PBEsol relaxation and displacements, in VASP, in the small cell (83 atoms): 856 s on 16 vCPUs (AMD EPYC).", "RPBE relaxation and displacements, in VASP, in the small cell (83 atoms): 1,452 s on 16 vCPUs (AMD EPYC).", "r²SCAN relaxation and displacements, in VASP, in the small cell, on a 2×2×2 k-mesh (83 atoms): 3,320 s on 32 vCPUs (AMD EPYC).", "r²SCAN single point at another spin, in VASP, in the small cell (83 atoms): 482 s on 16 vCPUs (AMD EPYC)."]}